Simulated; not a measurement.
{"material": "P4/mmm FePt(101) on R-3m MgB₉N(0001)", "family": "metals on semiconductors and insulators", "design": {"substrate": "MgB9N", "film": "FePt", "fit": 1}, "method": "One abrupt interface between two stoichiometric slabs in vacuum, at 0 K, with the film strained to the substrate. Indices are on the axes of each space group's standard setting. Each crystal was relaxed beforehand in r²SCAN+rVV10 in VASP. The learned potential PET-MAD ranked its faces and endings, and with D3 chose the arrangement, and but for magnetic metals and some other magnets set the film's thinning and inner displacements and each slab's far face, which DFT holds as they are. r²SCAN+rVV10 in our DFT code (PAW, 480 eV, dipole correction) relaxed up to 6 Å on each side of the interface, and the same atoms of each slab alone, for up to three pairs of endings. The values are those of the pair with the highest work of separation less the cost of its two cuts, which is the potential's less what the bare slabs gain in DFT. Band edges are those of the unstrained bulk crystals in HSE06, plus any spin–orbit shift from r²SCAN in VASP, lined up by the atoms' potentials in each slab's middle, and followed to the interface along any field there.", "check_against_measurements": {"summary": "The barriers were compared with published measurements on 249 pairs, whatever face was measured and with a pair's two barriers related by its measured gap, and were 0.45 eV off for electrons and 0.53 for holes (root mean square), with the largest misses on wide gaps. Their differences between two substrates under one metal beat predicting none, though for electrons only narrowly without the gaps of over 5 eV, but those between two metals on one substrate didn't: they were 0.44 eV off against 0.38, though 70% of those measured at 0.2 eV or more had the right sign. The works were compared with those of 62 pairs, mostly from liquid drops on ceramics or glass and then raised by 28% (the median by which the solid metals' calculated surface energies exceed their liquids' measured surface tensions), and were 0.76 J/m² too high on average, most of all on nitrides, SiC and diamond, and their differences were worse than predicting none (1.04 against 0.54 J/m²). The dipole is unchecked. Where two metals' barriers were calculated to differ by 0.65 eV or more, the measured difference was typically a third of that, so a ranking of metals is the calculation's, and may not hold in real contacts. The 25 electron barriers that were calculated at 0.6 eV or less, with 1.5 eV or more for holes, were 0.5 eV too low on average. About a fifth of the library was added after this comparison: most of its magnets, ordered alloys and semimetals, every crystal of over 24 atoms, and those with Pr, Nd or a noble gas. Eleven electron barriers with those metals, seven of them Cr's, were then 0.77 eV off, or 0.43 without Cr on BN, which was 2.2 eV too low. Three more were stopped unfinished.", "properties": {"electron barrier": {"bar": "missed, with an error in a change of substrate of 0.63 eV, against a bar of 0.40 and 1.31 for predicting no change", "least_change_taken_as_resolved": "0.65 eV"}, "hole barrier": {"bar": "missed, with an error in a change of substrate of 0.80 eV, against a bar of 0.40 and 1.71 for predicting no change", "least_change_taken_as_resolved": "0.8 eV"}}, "failed": {"a barrier's change between two metals on one substrate": "an error of 0.44 eV, against a bar of 0.40 and 0.38 for predicting no change", "work of separation": "an error in a change of 1.04 J/m², against a bar of 0.45 and 0.54 for predicting no change"}}, "known_limit": "Against measurements of liquid metals on crystals with a gap, this method's works of separation did worse than predicting no change. They are those of ideal, clean faces, and can be many times the measured ones, above all on diamond, SiC and nitrides. Our DFT code often warns that a k-mesh, which is shifted off Γ, lacks the crystal's symmetry. For 107 bulk crystals with that warning, the HSE06 gaps were within 0.1 eV of VASP's. Its effect on the slabs is untested.", "warnings": ["Nothing tests how far the two crystals would react in time, or whether this interface could be grown. Other faces, endings or oxygen contents can give very different values."], "caution": "Some of these results are doubtful; see the notes after them.", "substrate": {"formula": "MgB9N", "space_group": "R-3m", "lattice_lengths_A": [5.476, 5.476, 19.963], "face": "(0001)", "cells_in_the_ending": 1, "outer_planes_before_relaxing": "MgB₃, B₃ at 1.4 Å, N at 2.1 Å, B₃ at 2.4 Å", "on_the_relaxed_bare_face": "each element's outermost atom lies at a depth of 0.0 Å for B, 0.0 Å for Mg and 2.1 Å for N", "hse06_gap_eV": 2.35, "r2scan_rvv10_gap_without_spin_orbit_coupling_eV": 1.86, "spin_orbit_coupling_included": false, "bare_ionisation_energy_eV": 5.43, "bare_electron_affinity_eV": 3.08}, "film": {"formula": "FePt", "space_group": "P4/mmm", "lattice_lengths_A": [2.727, 2.727, 3.709], "face": "(101)", "cells_in_the_ending": 1, "outer_planes_before_relaxing": "FePt, FePt at 2.2 Å", "on_the_relaxed_bare_face": "each element's outermost atom lies at a depth of 0.0 Å for Pt and 0.0 Å for Fe", "note": "The lattice lengths are the unstrained crystal's, and the bare levels the strained film's.", "bare_work_function_eV": 4.93}, "fit": "2 cells of FePt(101) on 1 of MgB₉N(0001), with [11-1] along [1-210], in 26.0 Å² and 90 atoms; the film is strained by +3.0% and +0.4% in the plane and −1.9% along its normal", "values": {"electron_barrier_eV": 1.46, "hole_barrier_eV": 0.89, "work_of_separation_J_per_m2": 4.23, "shortest_distance_across_A": 2.21, "interface_dipole_eV": 0.39}, "standard_errors": {}, "definitions": {"electron_barrier_eV": "The substrate's conduction edge less the Fermi level.", "hole_barrier_eV": "The Fermi level less the substrate's valence edge.", "work_of_separation_J_per_m2": "The energy to part the interface into two relaxed slabs, with the film still strained.", "shortest_distance_across_A": "The shortest distance between an atom of the substrate and one of the film.", "interface_dipole_eV": "How far joining raises the film's levels against the substrate's, from where a common vacuum level puts them."}, "search": ["the learned potential PET-MAD, with D3's dispersion, relaxed 32 placings, and has a work of separation of 4.69 J/m² for this one", "MgB₉N ends, before relaxing and in one cell of its face, in MgB₃, B₃ at 1.4 Å, N at 2.1 Å, B₃ at 2.4 Å", "FePt ends, before relaxing and in one cell of its face, in FePt, FePt at 2.2 Å", "FePt's (101) is (111) on the fcc-like axes that are often used for it", "the potential has no spin, and was given Cr in place of Fe", "in the search, ferromagnetic FePt kept its bulk's structure throughout"], "other_endings": [], "bonding": "shortest distance across 2.21 Å (Pt–B, the film's atom first); contacts within 1.17 times their covalent radii and 0.7 Å of both atoms' shortest: Pt–B 15.4 per nm² at 2.21–2.27 Å, Fe–B 7.7 per nm² at 2.29 Å, Fe–Mg 3.9 per nm² at 2.59 Å, Pt–Mg 7.7 per nm² at 2.59–2.60 Å", "structure": {"cell_A": [[5.476, 0.0, 0.0], [-2.738, 4.742, 0.0], [0.0, 0.0, 44.8]], "symbols": "Mg B B B B B B N B B B B B B N B B B B B B Mg Mg B B B B B B N B B B B B B N B B B B B B Mg Mg B B B B B B N B B B B B B N B B B B B B Mg Fe Pt Fe Pt Fe Pt Fe Pt Fe Pt Fe Pt Fe Pt Fe Pt Fe Pt Fe Pt Fe Pt Fe Pt", "substrate_atoms": 66, "positions_from_the_learned_potential_A": [[5.45, 0.01, 6.79], [3.55, 2.05, 6.89], [1.94, 2.05, 6.9], [2.74, 0.66, 6.9], [-0.87, 2.66, 8.04], [0.87, 2.66, 8.04], [0.0, 4.17, 8.04], [-2.74, 4.74, 8.86], [1.45, 4.0, 9.13], [-1.45, 4.0, 9.13], [0.0, 1.49, 9.13], [4.02, 2.32, 9.74], [1.46, 2.32, 9.74], [2.74, 0.1, 9.74], [2.74, 1.58, 10.09], [0.88, 3.67, 10.79], [-0.88, 3.67, 10.79], [0.0, 2.14, 10.79], [1.87, 4.24, 12.04], [-1.87, 4.24, 12.04], [-0.0, 1.01, 12.04], [2.74, 1.58, 12.18], [-0.0, 3.16, 13.34], [0.87, 0.5, 13.49], [4.6, 0.5, 13.49], [2.74, 3.74, 13.49], [1.85, 1.07, 14.74], [3.62, 1.07, 14.74], [2.74, 2.6, 14.74], [-0.0, 3.16, 15.43], [-1.28, 2.42, 15.77], [1.28, 2.42, 15.77], [-0.0, 4.64, 15.77], [1.28, 0.74, 16.41], [4.19, 0.74, 16.41], [2.74, 3.26, 16.41], [0.0, 0.0, 16.75], [3.62, 2.09, 17.44], [1.85, 2.09, 17.44], [2.74, 0.56, 17.44], [-0.87, 2.66, 18.7], [0.87, 2.66, 18.7], [-0.0, 4.17, 18.7], [0.0, 0.0, 18.84], [2.74, 1.58, 20.0], [0.87, 3.66, 20.14], [-0.87, 3.66, 20.14], [-0.0, 2.16, 20.14], [1.86, 4.24, 21.38], [-1.86, 4.24, 21.38], [-0.0, 1.01, 21.38], [2.74, 1.58, 22.09], [1.45, 0.84, 22.44], [4.02, 0.84, 22.43], [2.74, 3.06, 22.44], [1.29, 3.91, 23.04], [-1.29, 3.91, 23.04], [-0.0, 1.67, 23.04], [0.0, 3.16, 23.22], [0.9, 0.51, 24.14], [4.57, 0.52, 24.14], [2.74, 3.71, 24.15], [1.78, 1.1, 25.52], [3.61, 1.08, 25.46], [2.68, 2.65, 25.52], [0.08, 3.11, 25.18], [-1.65, 4.11, 38.01], [-0.29, 1.74, 38.01], [-0.21, 3.28, 35.85], [2.52, 3.28, 35.85], [1.23, 2.45, 33.69], [3.97, 2.45, 33.69], [-1.44, 3.99, 31.54], [-0.07, 1.62, 31.54], [0.0, 3.16, 29.38], [2.74, 3.16, 29.38], [-2.66, 4.7, 27.22], [-1.29, 2.32, 27.22], [2.45, 1.74, 38.01], [1.08, 4.11, 38.01], [3.89, 0.91, 35.85], [1.16, 0.91, 35.85], [5.33, 0.08, 33.69], [2.6, 0.08, 33.69], [2.67, 1.62, 31.54], [1.3, 3.99, 31.54], [4.11, 0.79, 29.38], [1.37, 0.79, 29.38], [1.44, 2.32, 27.22], [0.08, 4.7, 27.22]], "relaxed_positions_A": [[5.45, 0.01, 6.79], [3.55, 2.05, 6.89], [1.94, 2.05, 6.9], [2.74, 0.66, 6.9], [-0.87, 2.66, 8.04], [0.87, 2.66, 8.04], [0.0, 4.17, 8.04], [-2.74, 4.74, 8.86], [1.45, 4.0, 9.13], [-1.45, 4.0, 9.13], [0.0, 1.49, 9.13], [4.02, 2.32, 9.74], [1.46, 2.32, 9.74], [2.74, 0.1, 9.74], [2.74, 1.58, 10.09], [0.88, 3.67, 10.79], [-0.88, 3.67, 10.79], [0.0, 2.14, 10.79], [1.87, 4.24, 12.04], [-1.87, 4.24, 12.04], [0.0, 1.01, 12.04], [2.74, 1.58, 12.18], [0.0, 3.16, 13.34], [0.87, 0.5, 13.49], [4.6, 0.5, 13.49], [2.74, 3.74, 13.49], [1.85, 1.07, 14.74], [3.62, 1.07, 14.74], [2.74, 2.6, 14.74], [0.0, 3.16, 15.43], [-1.28, 2.42, 15.77], [1.28, 2.42, 15.77], [0.0, 4.64, 15.77], [1.28, 0.74, 16.41], [4.19, 0.74, 16.41], [2.74, 3.26, 16.41], [0.0, 0.0, 16.75], [3.62, 2.09, 17.44], [1.85, 2.09, 17.44], [2.74, 0.56, 17.44], [-0.87, 2.66, 18.7], [0.87, 2.66, 18.7], [0.0, 4.17, 18.7], [0.0, 0.0, 18.84], [2.74, 1.58, 20.0], [0.87, 3.66, 20.14], [-0.87, 3.66, 20.14], [0.0, 2.16, 20.14], [1.86, 4.24, 21.38], [-1.86, 4.23, 21.39], [0.0, 1.01, 21.38], [2.73, 1.58, 22.09], [1.45, 0.84, 22.43], [4.02, 0.84, 22.42], [2.74, 3.06, 22.43], [1.28, 3.91, 23.04], [-1.29, 3.91, 23.06], [-0.01, 1.67, 23.04], [-0.01, 3.16, 23.26], [0.89, 0.52, 24.14], [4.57, 0.52, 24.12], [2.73, 3.71, 24.14], [1.84, 1.11, 25.47], [3.63, 1.06, 25.44], [2.69, 2.59, 25.48], [0.19, 3.03, 25.21], [-1.61, 4.07, 38.03], [-0.24, 1.7, 38.03], [-0.16, 3.24, 35.87], [2.57, 3.24, 35.87], [1.28, 2.4, 33.72], [4.01, 2.4, 33.72], [-1.36, 3.92, 31.53], [-0.01, 1.57, 31.57], [-0.01, 3.14, 29.41], [2.74, 3.16, 29.39], [-2.69, 4.68, 27.08], [-1.32, 2.31, 27.18], [2.5, 1.7, 38.03], [1.13, 4.07, 38.03], [3.94, 0.86, 35.87], [1.2, 0.86, 35.87], [5.38, 0.03, 33.72], [2.65, 0.03, 33.72], [2.74, 1.57, 31.51], [1.35, 3.94, 31.57], [4.12, 0.77, 29.38], [1.36, 0.76, 29.39], [1.43, 2.32, 27.36], [0.05, 4.71, 27.18]], "largest_force_eV_per_A": 0.054}, "notes_on_the_results": {"warnings": ["Alone, the slab of MgB₉N carries a field, by which its bare levels were moved 0.18 eV.", "Alone, the slab of MgB₉N has states deep in its gap, as a face that isn't fully reconstructed does. Its bare levels, the dipole and the work may therefore be far from a real surface's, and so may the line-up where the crystals hardly bond."]}, "run_times": ["structure search with the learned potential PET-MAD and D3 (90 atoms): 204 s on 16 vCPUs (AMD EPYC).", "r²SCAN+rVV10 potentials and edges of a bulk crystal in our DFT code (22 atoms): 4 s on 16 vCPUs (AMD EPYC).", "HSE06 band edges of a bulk crystal in our DFT code (22 atoms): 10 s on 16 vCPUs (Intel Xeon).", "r²SCAN+rVV10 relaxation of a slab in our DFT code, 3 runs (24 to 90 atoms): 117 to 1,420 s each on 16 vCPUs (AMD EPYC, Intel Xeon).", "r²SCAN+rVV10 single point of a slab in our DFT code, 3 runs (24 to 90 atoms): 48 to 666 s each on 16 vCPUs (AMD EPYC, Intel Xeon)."]}